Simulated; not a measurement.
{"material": "P6₃mc MgTe(11-20) on P2₁/m ZrS₃(001)", "family": "junctions of semiconductors and insulators", "design": {"substrate": "ZrS3", "film": "MgTe", "fit": 1}, "method": "One abrupt interface between two stoichiometric slabs in vacuum, at 0 K, with the film strained to the substrate. Each crystal was relaxed beforehand in r²SCAN+rVV10 in VASP. The learned potential PET-MAD ranked its faces and endings, and with D3 chose the arrangement, and but for a ferromagnet set the film's thinning and inner displacements and each slab's far face, which DFT holds as they are. r²SCAN+rVV10 in our DFT code (PAW, 480 eV, dipole correction) relaxed up to 6 Å on each side of the interface, and the same atoms of each slab alone, for up to three pairs of endings. The values are those of the pair with the highest work of separation less what its two cuts cost in the potential. Band edges are those of the unstrained bulk crystals in HSE06, plus any spin–orbit shift from r²SCAN in VASP, lined up by the atoms' potentials in each slab's middle, and followed to the interface along any field there.", "check_against_measurements": {"summary": "The valence offsets were compared with published measurements on 103 pairs, whatever face was measured, and the conduction offsets on 40, many of them derived from measured gaps. They were 0.91 and 0.93 eV off (root mean square). Half of the valence offsets were within 0.38 eV, but 19 missed by over 1 eV, and the worst by 3.9 eV. Sorted afterwards, those with a face that is said to be made neutral by a partly filled plane, or with a warning of a field, did no better than predicting no change, and those with a gap of over 6 eV were about 1.2 eV off. The work and the dipole are unchecked. About a fifth of the library was added after this comparison: most of its magnets, ordered alloys and semimetals, every crystal of over 24 atoms, and those with Pr, Nd or a noble gas.", "properties": {"valence offset": {"bar": "missed, with a mean error in a change of 0.92 eV, against a bar of 0.35 and 1.76 for predicting no change", "least_change_taken_as_resolved": "0.95 eV"}, "conduction offset": {"bar": "missed, with a mean error in a change of 0.70 eV, against a bar of 0.35 and 1.42 for predicting no change", "least_change_taken_as_resolved": "0.95 eV"}}}, "warnings": ["Nothing tests whether the two crystals would react, or whether this interface could be grown. Other faces, endings or oxygen contents can give very different values."], "substrate": {"formula": "ZrS3", "space_group": "P2_1/m", "lattice_lengths_A": [5.143, 3.637, 9.022], "face": "(001)", "cells_in_the_ending": 1, "outer_planes_before_relaxing": "S₂, Zr at 1.6 Å, S at 2.5 Å", "hse06_gap_eV": 1.97, "spin_orbit_coupling_included": true, "bare_ionisation_energy_eV": 6.61, "bare_electron_affinity_eV": 4.64}, "film": {"formula": "MgTe", "space_group": "P6_3mc", "lattice_lengths_A": [4.554, 4.554, 7.436], "face": "(11-20)", "cells_in_the_ending": 1, "outer_planes_before_relaxing": "Mg₂Te₂, Mg₂Te₂ at 2.3 Å", "hse06_gap_eV": 3.11, "spin_orbit_coupling_included": true, "bare_ionisation_energy_eV": 6.11, "bare_electron_affinity_eV": 3.0}, "fit": "2 cells of MgTe(11-20) on 6 of ZrS₃(001), with [0001] along [010], in 112.2 Å² and 208 atoms; the film is strained by −2.2% and −2.2% in the plane and +2.4% along its normal", "values": {"valence_offset_eV": 0.66, "conduction_offset_eV": 1.81, "work_of_separation_J_per_m2": 0.19, "shortest_distance_across_A": 3.61, "interface_dipole_eV": 0.16, "alignment": "staggered (type II), with the lower conduction edge in ZrS₃ and the higher valence edge in MgTe"}, "standard_errors": {}, "definitions": {"valence_offset_eV": "The film's valence edge less the substrate's.", "conduction_offset_eV": "The film's conduction edge less the substrate's.", "work_of_separation_J_per_m2": "The energy to part the interface into two relaxed slabs, with the film still strained.", "shortest_distance_across_A": "The shortest distance between an atom of the substrate and one of the film.", "interface_dipole_eV": "How far joining raises the film's levels against the substrate's, from where a common vacuum level puts them."}, "search": ["the learned potential PET-MAD, with D3's dispersion, relaxed 32 placings, and has a work of separation of 0.21 J/m² for this one", "ZrS₃ ends, before relaxing and in one cell of its face, in S₂, Zr at 1.6 Å, S at 2.5 Å", "MgTe ends, before relaxing and in one cell of its face, in Mg₂Te₂, Mg₂Te₂ at 2.3 Å"], "other_endings": [], "bonding": "shortest distance across 3.61 Å (Te–S, the film's atom first); contacts within 1.17 times their covalent radii and 0.7 Å of both atoms' shortest: none", "structure": {"cell_A": [[7.273, 0.0, 0.0], [0.0, 15.429, 0.0], [0.0, 0.0, 57.6]], "symbols": "S S Zr S S Zr S S S S Zr S S Zr S S S S Zr S S Zr S S S S Zr S S Zr S S S S Zr S S Zr S S S S Zr S S Zr S S S S Zr S S Zr S S S S Zr S S Zr S S S S Zr S S Zr S S S S Zr S S Zr S S S S Zr S S Zr S S S S Zr S S Zr S S S S Zr S S Zr S S S S Zr S S Zr S S S S Zr S S Zr S S S S Zr S S Zr S S S S Zr S S Zr S S S S Zr S S Zr S S Mg Mg Te Te Mg Mg Te Te Mg Mg Te Te Mg Mg Te Te Mg Mg Te Te Mg Mg Te Te Mg Mg Te Te Mg Mg Te Te Mg Mg Te Te Mg Mg Te Te Mg Mg Te Te Mg Mg Te Te Mg Mg Te Te Mg Mg Te Te Mg Mg Te Te Mg Mg Te Te", "substrate_atoms": 144, "positions_from_the_learned_potential_A": [[0.91, 5.06, 6.98], [0.9, 1.98, 6.99], [2.73, 0.95, 8.56], [2.73, 3.52, 9.47], [0.91, 0.94, 10.42], [0.91, 3.52, 11.34], [2.73, 2.47, 12.9], [2.73, 4.54, 12.92], [0.91, 1.09, 15.94], [0.91, 3.15, 15.96], [2.73, 2.11, 17.52], [2.73, 4.68, 18.41], [0.91, 2.11, 19.39], [0.91, 4.68, 20.28], [2.73, 3.64, 21.84], [2.73, 0.56, 21.86], [0.91, 2.25, 24.88], [0.91, 4.31, 24.9], [2.73, 3.27, 26.46], [2.74, 0.71, 27.37], [0.92, 3.27, 28.33], [0.91, 0.71, 29.23], [2.76, 4.84, 30.86], [2.72, 1.72, 30.83], [0.91, 10.2, 6.98], [0.9, 7.12, 6.99], [2.73, 6.09, 8.56], [2.73, 8.66, 9.47], [0.91, 6.08, 10.42], [0.91, 8.66, 11.34], [2.73, 7.62, 12.9], [2.73, 9.68, 12.92], [0.91, 6.23, 15.94], [0.91, 8.29, 15.96], [2.73, 7.25, 17.52], [2.73, 9.82, 18.41], [0.91, 7.25, 19.39], [0.91, 9.82, 20.28], [2.73, 8.78, 21.84], [2.73, 5.7, 21.86], [0.91, 7.39, 24.88], [0.91, 9.46, 24.9], [2.73, 8.42, 26.46], [2.73, 5.84, 27.36], [0.91, 8.41, 28.33], [0.91, 5.83, 29.22], [2.72, 9.95, 30.82], [2.7, 6.91, 30.73], [0.91, 15.34, 6.98], [0.9, 12.26, 6.99], [2.73, 11.23, 8.56], [2.73, 13.8, 9.47], [0.91, 11.23, 10.42], [0.91, 13.8, 11.34], [2.73, 12.76, 12.9], [2.73, 14.82, 12.92], [0.91, 11.37, 15.94], [0.91, 13.43, 15.96], [2.73, 12.39, 17.52], [2.73, 14.97, 18.41], [0.91, 12.39, 19.39], [0.91, 14.97, 20.28], [2.73, 13.93, 21.84], [2.73, 10.85, 21.86], [0.91, 12.54, 24.88], [0.91, 14.6, 24.9], [2.73, 13.56, 26.46], [2.72, 10.99, 27.38], [0.91, 13.56, 28.33], [0.91, 10.99, 29.24], [2.71, 15.08, 30.76], [2.76, 12.02, 30.84], [4.55, 5.06, 6.98], [4.54, 1.98, 6.99], [6.36, 0.95, 8.56], [6.36, 3.52, 9.47], [4.54, 0.94, 10.42], [4.55, 3.52, 11.34], [6.36, 2.47, 12.9], [6.36, 4.54, 12.92], [4.55, 1.09, 15.94], [4.55, 3.15, 15.96], [6.36, 2.11, 17.52], [6.36, 4.68, 18.41], [4.55, 2.11, 19.39], [4.55, 4.68, 20.28], [6.36, 3.64, 21.84], [6.36, 0.56, 21.86], [4.55, 2.25, 24.88], [4.55, 4.31, 24.9], [6.36, 3.27, 26.46], [6.36, 0.7, 27.38], [4.54, 3.27, 28.33], [4.55, 0.7, 29.24], [6.34, 4.77, 30.73], [6.36, 1.73, 30.82], [4.55, 10.2, 6.98], [4.54, 7.12, 6.99], [6.36, 6.09, 8.56], [6.36, 8.66, 9.47], [4.54, 6.08, 10.42], [4.55, 8.66, 11.34], [6.36, 7.62, 12.9], [6.36, 9.68, 12.92], [4.55, 6.23, 15.94], [4.55, 8.29, 15.96], [6.36, 7.25, 17.52], [6.36, 9.82, 18.41], [4.55, 7.25, 19.39], [4.55, 9.82, 20.28], [6.36, 8.78, 21.84], [6.36, 5.7, 21.86], [4.55, 7.39, 24.88], [4.55, 9.46, 24.9], [6.36, 8.42, 26.46], [6.37, 5.85, 27.36], [4.55, 8.41, 28.33], [4.55, 5.86, 29.22], [6.36, 9.97, 30.82], [6.4, 6.84, 30.86], [4.55, 15.34, 6.98], [4.54, 12.26, 6.99], [6.36, 11.23, 8.56], [6.36, 13.8, 9.47], [4.54, 11.23, 10.42], [4.55, 13.8, 11.34], [6.36, 12.76, 12.9], [6.36, 14.82, 12.92], [4.55, 11.37, 15.94], [4.55, 13.43, 15.96], [6.36, 12.39, 17.52], [6.36, 14.97, 18.41], [4.55, 12.39, 19.39], [4.55, 14.97, 20.28], [6.36, 13.93, 21.84], [6.36, 10.85, 21.86], [4.55, 12.54, 24.88], [4.55, 14.6, 24.9], [6.36, 13.56, 26.46], [6.37, 10.98, 27.37], [4.55, 13.56, 28.33], [4.55, 10.98, 29.22], [6.4, 15.09, 30.84], [6.34, 12.03, 30.76], [3.03, 1.14, 49.89], [6.67, 10.53, 49.9], [0.52, 0.47, 50.61], [4.16, 11.2, 50.62], [3.43, 12.23, 48.16], [7.07, 14.86, 48.16], [0.63, 12.2, 48.08], [4.27, 14.89, 48.08], [3.38, 0.67, 45.75], [7.01, 10.99, 45.76], [0.61, 0.65, 45.76], [4.25, 11.01, 45.76], [3.38, 12.24, 43.42], [7.01, 14.84, 43.43], [0.61, 12.22, 43.42], [4.25, 14.86, 43.42], [3.38, 0.67, 41.09], [7.01, 10.99, 41.09], [0.61, 0.65, 41.09], [4.25, 11.01, 41.09], [3.38, 12.27, 38.77], [7.02, 14.82, 38.76], [0.62, 12.19, 38.77], [4.26, 14.89, 38.77], [3.41, 0.7, 36.39], [7.05, 10.96, 36.4], [0.63, 0.63, 36.45], [4.26, 11.03, 36.45], [3.16, 12.61, 34.44], [6.79, 14.48, 34.44], [0.57, 12.03, 34.02], [4.2, 15.06, 34.01], [3.03, 8.85, 49.89], [6.67, 2.81, 49.9], [0.52, 8.18, 50.61], [4.16, 3.49, 50.62], [3.43, 4.51, 48.16], [7.07, 7.15, 48.16], [0.63, 4.48, 48.08], [4.27, 7.18, 48.08], [3.38, 8.38, 45.75], [7.01, 3.27, 45.76], [0.61, 8.36, 45.76], [4.25, 3.29, 45.76], [3.38, 4.53, 43.42], [7.01, 7.13, 43.43], [0.61, 4.51, 43.42], [4.25, 7.15, 43.42], [3.38, 8.38, 41.09], [7.01, 3.27, 41.09], [0.61, 8.36, 41.09], [4.25, 3.29, 41.09], [3.38, 4.54, 38.76], [7.02, 7.11, 38.76], [0.61, 4.49, 38.78], [4.25, 7.17, 38.78], [3.39, 8.39, 36.4], [7.03, 3.27, 36.39], [0.61, 8.3, 36.4], [4.25, 3.36, 36.4], [3.12, 4.94, 34.39], [6.76, 6.73, 34.38], [0.54, 4.27, 33.98], [4.18, 7.4, 33.98]], "relaxed_positions_A": [[0.91, 5.06, 6.98], [0.9, 1.98, 6.99], [2.73, 0.95, 8.56], [2.73, 3.52, 9.47], [0.91, 0.94, 10.42], [0.91, 3.52, 11.34], [2.73, 2.47, 12.9], [2.73, 4.54, 12.92], [0.91, 1.09, 15.94], [0.91, 3.15, 15.96], [2.73, 2.11, 17.52], [2.73, 4.68, 18.41], [0.91, 2.11, 19.39], [0.91, 4.68, 20.28], [2.73, 3.64, 21.84], [2.73, 0.56, 21.86], [0.91, 2.25, 24.88], [0.91, 4.31, 24.9], [2.73, 3.27, 26.46], [2.73, 0.71, 27.36], [0.91, 3.27, 28.33], [0.9, 0.71, 29.23], [2.74, 4.84, 30.82], [2.73, 1.72, 30.83], [0.91, 10.2, 6.98], [0.9, 7.12, 6.99], [2.73, 6.09, 8.56], [2.73, 8.66, 9.47], [0.91, 6.08, 10.42], [0.91, 8.66, 11.34], [2.73, 7.62, 12.9], [2.73, 9.68, 12.92], [0.91, 6.23, 15.94], [0.91, 8.29, 15.96], [2.73, 7.25, 17.52], [2.73, 9.82, 18.41], [0.91, 7.25, 19.39], [0.91, 9.82, 20.28], [2.73, 8.78, 21.84], [2.73, 5.7, 21.86], [0.91, 7.39, 24.88], [0.91, 9.46, 24.9], [2.73, 8.42, 26.46], [2.72, 5.84, 27.34], [0.9, 8.42, 28.33], [0.9, 5.83, 29.21], [2.72, 9.96, 30.82], [2.7, 6.9, 30.73], [0.91, 15.34, 6.98], [0.9, 12.26, 6.99], [2.73, 11.23, 8.56], [2.73, 13.8, 9.47], [0.91, 11.23, 10.42], [0.91, 13.8, 11.34], [2.73, 12.76, 12.9], [2.73, 14.82, 12.92], [0.91, 11.37, 15.94], [0.91, 13.43, 15.96], [2.73, 12.39, 17.52], [2.73, 14.97, 18.41], [0.91, 12.39, 19.39], [0.91, 14.97, 20.28], [2.73, 13.93, 21.84], [2.73, 10.85, 21.86], [0.91, 12.54, 24.88], [0.91, 14.6, 24.9], [2.73, 13.56, 26.46], [2.72, 10.99, 27.36], [0.91, 13.56, 28.33], [0.9, 10.99, 29.23], [2.71, 15.08, 30.75], [2.73, 12.03, 30.8], [4.55, 5.06, 6.98], [4.54, 1.98, 6.99], [6.36, 0.95, 8.56], [6.36, 3.52, 9.47], [4.54, 0.94, 10.42], [4.55, 3.52, 11.34], [6.36, 2.47, 12.9], [6.36, 4.54, 12.92], [4.55, 1.09, 15.94], [4.55, 3.15, 15.96], [6.36, 2.11, 17.52], [6.36, 4.68, 18.41], [4.55, 2.11, 19.39], [4.55, 4.68, 20.28], [6.36, 3.64, 21.84], [6.36, 0.56, 21.86], [4.55, 2.25, 24.88], [4.55, 4.31, 24.9], [6.36, 3.27, 26.46], [6.36, 0.7, 27.36], [4.54, 3.27, 28.33], [4.54, 0.7, 29.23], [6.34, 4.79, 30.73], [6.35, 1.73, 30.82], [4.55, 10.2, 6.98], [4.54, 7.12, 6.99], [6.36, 6.09, 8.56], [6.36, 8.66, 9.47], [4.54, 6.08, 10.42], [4.55, 8.66, 11.34], [6.36, 7.62, 12.9], [6.36, 9.68, 12.92], [4.55, 6.23, 15.94], [4.55, 8.29, 15.96], [6.36, 7.25, 17.52], [6.36, 9.82, 18.41], [4.55, 7.25, 19.39], [4.55, 9.82, 20.28], [6.36, 8.78, 21.84], [6.36, 5.7, 21.86], [4.55, 7.39, 24.88], [4.55, 9.46, 24.9], [6.36, 8.42, 26.46], [6.36, 5.85, 27.34], [4.55, 8.42, 28.33], [4.54, 5.86, 29.21], [6.36, 9.97, 30.83], [6.38, 6.85, 30.82], [4.55, 15.34, 6.98], [4.54, 12.26, 6.99], [6.36, 11.23, 8.56], [6.36, 13.8, 9.47], [4.54, 11.23, 10.42], [4.55, 13.8, 11.34], [6.36, 12.76, 12.9], [6.36, 14.82, 12.92], [4.55, 11.37, 15.94], [4.55, 13.43, 15.96], [6.36, 12.39, 17.52], [6.36, 14.97, 18.41], [4.55, 12.39, 19.39], [4.55, 14.97, 20.28], [6.36, 13.93, 21.84], [6.36, 10.85, 21.86], [4.55, 12.54, 24.88], [4.55, 14.6, 24.9], [6.36, 13.56, 26.46], [6.36, 10.99, 27.36], [4.54, 13.56, 28.33], [4.54, 10.98, 29.23], [6.37, 15.09, 30.8], [6.34, 12.04, 30.75], [3.08, 1.14, 49.98], [6.72, 10.53, 49.98], [0.57, 0.47, 50.7], [4.21, 11.2, 50.7], [3.48, 12.23, 48.24], [7.12, 14.86, 48.24], [0.69, 12.2, 48.16], [4.32, 14.89, 48.16], [3.43, 0.67, 45.84], [7.06, 10.99, 45.84], [0.66, 0.65, 45.84], [4.3, 11.01, 45.84], [3.43, 12.24, 43.51], [7.06, 14.84, 43.51], [0.66, 12.22, 43.51], [4.3, 14.86, 43.51], [3.43, 0.67, 41.18], [7.06, 10.99, 41.18], [0.66, 0.65, 41.18], [4.3, 11.01, 41.18], [3.43, 12.27, 38.86], [7.06, 14.82, 38.86], [0.65, 12.19, 38.82], [4.29, 14.9, 38.82], [3.46, 0.7, 36.45], [7.1, 10.96, 36.45], [0.67, 0.62, 36.52], [4.3, 11.04, 36.52], [3.14, 12.67, 34.63], [6.77, 14.42, 34.63], [0.59, 12.02, 34.03], [4.23, 15.07, 34.03], [3.08, 8.85, 49.98], [6.72, 2.81, 49.98], [0.57, 8.18, 50.7], [4.21, 3.49, 50.7], [3.48, 4.52, 48.24], [7.12, 7.15, 48.24], [0.69, 4.49, 48.16], [4.32, 7.18, 48.16], [3.43, 8.39, 45.84], [7.06, 3.27, 45.84], [0.66, 8.37, 45.84], [4.3, 3.29, 45.84], [3.43, 4.53, 43.51], [7.06, 7.13, 43.51], [0.66, 4.51, 43.51], [4.3, 7.15, 43.51], [3.43, 8.39, 41.18], [7.06, 3.27, 41.18], [0.66, 8.37, 41.18], [4.3, 3.29, 41.18], [3.42, 4.55, 38.86], [7.06, 7.11, 38.86], [0.65, 4.47, 38.82], [4.29, 7.18, 38.82], [3.45, 8.39, 36.44], [7.09, 3.27, 36.44], [0.66, 8.31, 36.51], [4.3, 3.35, 36.51], [3.12, 4.96, 34.6], [6.76, 6.7, 34.6], [0.57, 4.3, 34.0], [4.21, 7.37, 34.0]], "largest_force_eV_per_A": 0.017}, "run_times": ["structure search with the learned potential PET-MAD and D3 (208 atoms): 297 s on 16 vCPUs (AMD EPYC).", "r²SCAN+rVV10 potentials and edges of a bulk crystal in our DFT code, 2 runs (4 to 8 atoms): 8 to 13 s each on 16 vCPUs (AMD EPYC).", "HSE06 band edges of a bulk crystal in our DFT code, 2 runs (4 to 8 atoms): 9 to 11 s each on 16 vCPUs (AMD EPYC).", "r²SCAN+rVV10 relaxation of a slab in our DFT code, 3 runs (64 to 208 atoms): 55 to 551 s each on 16 vCPUs (AMD EPYC, Intel Xeon).", "r²SCAN+rVV10 single point of a slab in our DFT code, 3 runs (64 to 208 atoms): 49 to 349 s each on 16 vCPUs (AMD EPYC)."]}